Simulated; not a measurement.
{"formula": "MgTe2F10", "space_group": "Ibam", "property": "orbital make-up of the electronic states", "method": {"name": "r²SCAN+rVV10, with Löwdin's projections of the states", "program": "our DFT code", "known_error": "In our tests on 61 crystals, our DFT code and VASP agreed within 0.05 eV on a centre and 1 point on a share nine times in ten, but another choice of orbitals often changes a share by 10 to 60% of itself, and typically moves a centre by 0.1 eV, or by 0.3 for an early metal's d and 0.7 for a metal's p."}, "notes": ["Our DFT code projects the states on free atoms' orbitals, made orthogonal by Löwdin's method, and our own script averages over energy, so counts and shares are approximate.", "A shell's centre is the mean energy of the middle 80% of its filled states, over all its element's atoms, and its marks are the means around their 10% and 90% points. Its count includes its share of the bonds, so a formally empty shell has one too.", "What a shell has below the lowest energy that is counted, as in the 2s bands of N, O and F, is left out, so its count can be short.", "Energies are from the valence-band top, and states are counted down to −12 eV, or −17 for Te 5s. A shell may have gaps between its marks, so its centre is a mean and needn't be a level. Weight in a distant band can pull a mark far out, and the centre too.", "The shares of the highest filled and the lowest empty state are means over any states that are degenerate with them. Those within 0.3 eV can differ, since a flatter band nearby can outweigh that state.", "The rest of the states lies in shells that aren't named, such as most elements' outer s, or in no orbital, as between the atoms. Most metals' empty p shells aren't projected on, so their neighbours' counts and shares take in part of that weight.", "These states are calculated without spin–orbit coupling, which would split Te 5p.", "The remaining notes are on the crystal's structure and ground state.", "The gap of a halide in r²SCAN+rVV10 is typically 25 to 35% too narrow, by our tests."], "structure": {"cell": {"a": 4.365, "b": 17.076, "c": 9.415}, "sites": [["Mg", "4a", 0, 0, 0.25], ["Te", "8j", 0.0717, 0.3521, 0], ["F", "8j", 0.2245, 0.5674, 0], ["F", "16k", 0.2052, 0.3075, 0.364], ["F", "16k", 0.2354, 0.429, 0.1554]], "relaxed_in": "r²SCAN+rVV10", "starting_structure": "a guess, made by putting other elements into another crystal's structure, and relaxing or resizing it with learned potentials"}, "values": {"filled_shells": {"Te 5s": {"electrons_per_atom": 1.6, "centre_eV": -7.15, "lower_mark_eV": -9.9, "upper_mark_eV": -0.2}, "Te 5p": {"electrons_per_atom": 1.5, "centre_eV": -4.34, "lower_mark_eV": -5.5, "upper_mark_eV": -0.3}, "F 2p": {"electrons_per_atom": 5.6, "centre_eV": -2.8, "lower_mark_eV": -5.2, "upper_mark_eV": -1.3}}, "shares_within_0.3_eV_of_the_valence_band_top_percent": {"F 2p": 63, "Te 5s": 23, "Te 5p": 12, "the rest": 2}, "shares_within_0.3_eV_of_the_conduction_band_bottom_percent": {"Te 5p": 61, "F 2p": 18, "Te 5s": 2, "the rest": 19}, "shares_of_the_highest_filled_state_percent": {"F 2p": 64, "Te 5s": 23, "Te 5p": 11, "the rest": 2}, "shares_of_the_lowest_empty_state_percent": {"Te 5p": 58, "F 2p": 19, "Te 5s": 2, "the rest": 20}}, "ground_state": {"method": "r²SCAN+rVV10", "program": "our DFT code", "energy_above_hull_meV_per_atom": 55, "magnetic_order": "none"}, "notes_on_the_results": {"notes": ["The remaining notes are on the crystal's structure and ground state.", "The crystal's relaxation began in space group C2/c with 26 atoms in the primitive cell, and ended within 0.03 Å of the higher symmetry of space group Ibam."]}, "run_times": {"this_property": ["Our DFT code, r²SCAN+rVV10 single point with density of states (26 atoms, 108 k-points, 1,183-point k-mesh for the density of states): 92 s on 16 vCPUs (AMD EPYC)."]}}